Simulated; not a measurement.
{"material": "Cc Cu₂SiS₃(010) on F-43m CdTe(110)", "family": "junctions of semiconductors and insulators", "design": {"substrate": "CdTe", "film": "Cu2SiS3", "fit": 1}, "method": "One abrupt interface between two stoichiometric slabs in vacuum, at 0 K, with the film strained to the substrate. Indices are on the axes of each space group's standard setting. Each crystal was relaxed beforehand in r²SCAN+rVV10 in VASP. The learned potential PET-MAD ranked its faces and endings, and with D3 chose the arrangement, and but for magnetic metals and some other magnets set the film's thinning and inner displacements and each slab's far face, which DFT holds as they are. r²SCAN+rVV10 in our DFT code (PAW, 480 eV, dipole correction) relaxed up to 6 Å on each side of the interface, and the same atoms of each slab alone, for up to three pairs of endings. The values are those of the pair with the highest work of separation less the cost of its two cuts, which is the potential's less what the bare slabs gain in DFT. Band edges are those of the unstrained bulk crystals in HSE06, plus any spin–orbit shift from r²SCAN in VASP, lined up by the atoms' potentials in each slab's middle, and followed to the interface along any field there.", "check_against_measurements": {"summary": "The valence offsets were compared with published measurements on 103 pairs, whatever face was measured, and the conduction offsets on 40, many of them derived from measured gaps. They were 0.91 and 0.93 eV off (root mean square). Half of the valence offsets were within 0.38 eV, but 19 missed by over 1 eV, and the worst by 3.9 eV. Sorted afterwards, those with a face that is said to be made neutral by a partly filled plane, or with a warning of a field, did no better than predicting no change, and those with a gap of over 6 eV were about 1.2 eV off. The work and the dipole are unchecked. About a fifth of the library was added after this comparison: most of its magnets, ordered alloys and semimetals, every crystal of over 24 atoms, and those with Pr, Nd or a noble gas.", "properties": {"valence offset": {"bar": "missed, with a mean error in a change of 0.92 eV, against a bar of 0.35 and 1.76 for predicting no change", "least_change_taken_as_resolved": "0.95 eV"}, "conduction offset": {"bar": "missed, with a mean error in a change of 0.70 eV, against a bar of 0.35 and 1.42 for predicting no change", "least_change_taken_as_resolved": "0.95 eV"}}}, "known_limit": "Our DFT code often warns that a k-mesh, which is shifted off Γ, lacks the crystal's symmetry. For 107 bulk crystals with that warning, the HSE06 gaps were within 0.1 eV of VASP's. Its effect on the slabs is untested.", "warnings": ["Nothing tests how far the two crystals would react in time, or whether this interface could be grown. Other faces, endings or oxygen contents can give very different values."], "substrate": {"formula": "CdTe", "space_group": "F-43m", "lattice_lengths_A": [6.527, 6.527, 6.527], "face": "(110)", "cells_in_the_ending": 1, "outer_planes_before_relaxing": "CdTe, CdTe at 2.3 Å", "on_the_relaxed_bare_face": "each element's outermost atom lies at a depth of 0.0 Å for Te and 0.8 Å for Cd", "hse06_gap_eV": 1.29, "r2scan_rvv10_gap_without_spin_orbit_coupling_eV": 1.17, "spin_orbit_coupling_included": true, "bare_ionisation_energy_eV": 5.45, "bare_electron_affinity_eV": 4.16}, "film": {"formula": "Cu2SiS3", "space_group": "Cc", "lattice_lengths_A": [6.284, 11.067, 6.266], "face": "(010)", "cells_in_the_ending": 1, "outer_planes_before_relaxing": "CuSiS₂, Cu₂S₂ at 1.9 Å", "on_the_relaxed_bare_face": "each element's outermost atom lies at a depth of 0.0 Å for S, 0.7 Å for Cu and 0.8 Å for Si", "note": "The lattice lengths are the unstrained crystal's, and the bare levels the strained film's.", "hse06_gap_eV": 2.51, "r2scan_rvv10_gap_without_spin_orbit_coupling_eV": 1.66, "spin_orbit_coupling_included": true, "bare_ionisation_energy_eV": 6.05, "bare_electron_affinity_eV": 3.54}, "fit": "3 cells of Cu₂SiS₃(010) on 4 of CdTe(110), with [001] along [001], in 120.5 Å² and 224 atoms; the film is strained by +4.8% and +2.5% in the plane and −2.9% along its normal", "values": {"valence_offset_eV": -0.0, "conduction_offset_eV": 1.21, "work_of_separation_J_per_m2": 0.34, "shortest_distance_across_A": 2.56, "interface_dipole_eV": 0.6, "alignment": "between types I and II, as the two valence edges are nearly level"}, "standard_errors": {}, "definitions": {"valence_offset_eV": "The film's valence edge less the substrate's.", "conduction_offset_eV": "The film's conduction edge less the substrate's.", "work_of_separation_J_per_m2": "The energy to part the interface into two relaxed slabs, with the film still strained.", "shortest_distance_across_A": "The shortest distance between an atom of the substrate and one of the film.", "interface_dipole_eV": "How far joining raises the film's levels against the substrate's, from where a common vacuum level puts them."}, "search": ["the learned potential PET-MAD, with D3's dispersion, relaxed 32 placings, and has a work of separation of 0.35 J/m² for this one", "CdTe ends, before relaxing and in one cell of its face, in CdTe, CdTe at 2.3 Å", "Cu₂SiS₃ ends, before relaxing and in one cell of its face, in CuSiS₂, Cu₂S₂ at 1.9 Å"], "other_endings": [], "bonding": "shortest distance across 2.56 Å (Cu–Te, the film's atom first); contacts within 1.17 times their covalent radii and 0.7 Å of both atoms' shortest: Cu–Te 1.7 per nm² at 2.56–2.71 Å, Si–Te 1.7 per nm² at 2.56–2.63 Å, S–Cd 3.3 per nm² at 2.68–2.89 Å, Cu–Cd 1.7 per nm² at 2.77–3.08 Å", "structure": {"cell_A": [[0.0, 6.527, 0.0], [-18.461, 0.0, 0.0], [0.0, 0.0, 56.0]], "symbols": "Cd Te Cd Te Cd Te Cd Te Cd Te Cd Te Cd Te Cd Te Cd Te Cd Te Cd Te Cd Te Cd Te Cd Te Cd Te Cd Te Cd Te Cd Te Cd Te Cd Te Cd Te Cd Te Cd Te Cd Te Cd Te Cd Te Cd Te Cd Te Cd Te Cd Te Cd Te Cd Te Cd Te Cd Te Cd Te Cd Te Cd Te Cd Te Cd Te Cd Te S S Si Cu S Cu Cu S Cu Si S S S S Si Cu S Cu Cu S Cu Si S S S S Si Cu S Cu Cu S Cu Si S S S S Si Cu S Cu Cu S Cu Si S S S S Si Cu S Cu Cu S Cu Si S S S S Si Cu S Cu Cu S Cu Si S S S S Si Cu S Cu Cu S Cu Si S S S S Si Cu S Cu Cu S Cu Si S S S S Si Cu S Cu Cu S Cu Si S S S S Si Cu S Cu Cu S Cu Si S S S S Si Cu S Cu Cu S Cu Si S S S S Si Cu S Cu Cu S Cu Si S S", "substrate_atoms": 80, "positions_from_the_learned_potential_A": [[-11.54, 3.73, 7.37], [-13.85, 5.04, 6.56], [-13.85, 6.46, 8.98], [-11.54, 1.58, 9.11], [-11.54, 3.26, 11.37], [-13.85, 4.9, 11.37], [-13.85, 6.53, 13.68], [-11.54, 1.63, 13.68], [-11.54, 3.26, 15.99], [-13.85, 4.9, 15.99], [-13.85, 0.0, 18.3], [-11.54, 1.63, 18.3], [-11.54, 3.26, 20.6], [-13.85, 4.9, 20.6], [-13.85, 0.0, 22.91], [-11.54, 1.63, 22.91], [-11.53, 3.15, 25.42], [-13.87, 4.74, 25.08], [-14.57, 6.41, 27.15], [-11.81, 0.84, 27.11], [-6.93, 3.73, 7.37], [-9.23, 5.04, 6.56], [-9.23, 6.46, 8.98], [-6.93, 1.58, 9.11], [-6.92, 3.26, 11.37], [-9.23, 4.9, 11.37], [-9.23, 6.53, 13.68], [-6.92, 1.63, 13.68], [-6.92, 3.26, 15.99], [-9.23, 4.9, 15.99], [-9.23, 0.0, 18.3], [-6.92, 1.63, 18.3], [-6.92, 3.26, 20.6], [-9.23, 4.9, 20.6], [-9.23, 0.0, 22.91], [-6.92, 1.63, 22.91], [-6.91, 3.39, 25.07], [-9.23, 4.92, 25.35], [-8.88, 0.37, 27.4], [-6.48, 1.95, 27.49], [-2.31, 3.73, 7.37], [-4.62, 5.04, 6.56], [-4.62, 6.46, 8.98], [-2.31, 1.58, 9.11], [-2.31, 3.26, 11.37], [-4.62, 4.9, 11.37], [-4.62, 6.53, 13.68], [-2.31, 1.63, 13.68], [-2.31, 3.26, 15.99], [-4.62, 4.9, 15.99], [-4.62, 0.0, 18.3], [-2.31, 1.63, 18.3], [-2.31, 3.26, 20.6], [-4.62, 4.9, 20.6], [-4.62, 0.0, 22.91], [-2.31, 1.63, 22.91], [-2.39, 3.38, 25.15], [-4.66, 4.98, 25.23], [-4.53, 6.11, 27.82], [-2.45, 1.36, 27.11], [-16.16, 3.73, 7.37], [-0.0, 5.04, 6.56], [-0.0, 6.46, 8.98], [-16.16, 1.58, 9.11], [-16.15, 3.26, 11.37], [0.0, 4.9, 11.37], [-18.46, 6.53, 13.68], [-16.15, 1.63, 13.68], [-16.15, 3.26, 15.99], [-18.46, 4.9, 15.99], [0.0, 0.0, 18.3], [-16.15, 1.63, 18.3], [-16.15, 3.26, 20.6], [0.0, 4.9, 20.6], [0.0, 0.0, 22.91], [-16.15, 1.63, 22.91], [-16.27, 3.31, 25.08], [-0.02, 4.98, 25.3], [-18.26, 0.56, 27.22], [-16.0, 2.14, 27.58], [-0.29, 4.41, 49.44], [-15.86, 2.42, 49.35], [-17.81, 2.71, 48.72], [-2.36, 4.94, 48.71], [-0.37, 1.24, 47.63], [-18.09, 5.56, 47.55], [-2.69, 1.29, 47.48], [-15.76, 5.66, 47.36], [-18.09, 2.39, 45.79], [-2.59, 4.44, 45.7], [-0.48, 4.54, 45.65], [-15.71, 2.24, 45.62], [-15.73, 5.51, 43.95], [-0.47, 1.3, 43.88], [-2.58, 1.2, 43.87], [-18.1, 5.67, 43.85], [-15.76, 2.42, 42.2], [-2.71, 4.59, 42.13], [-18.09, 2.42, 42.05], [-0.38, 4.6, 41.98], [-2.72, 1.32, 40.33], [-17.97, 5.55, 40.31], [-15.86, 5.65, 40.3], [-0.34, 1.16, 40.23], [-0.35, 4.42, 38.57], [-15.86, 2.39, 38.5], [-17.97, 2.29, 38.5], [-2.72, 4.59, 38.48], [-0.37, 1.33, 36.83], [-18.09, 5.68, 36.75], [-2.7, 1.33, 36.68], [-15.76, 5.69, 36.6], [-18.1, 2.41, 34.95], [-2.59, 4.46, 34.93], [-0.47, 4.56, 34.93], [-15.73, 2.25, 34.86], [-15.69, 5.48, 33.17], [-0.51, 1.18, 33.23], [-2.63, 1.2, 33.1], [-18.08, 5.54, 32.91], [-15.71, 2.33, 31.48], [-2.85, 4.65, 31.33], [-17.96, 2.3, 31.51], [-0.53, 4.27, 31.2], [-2.9, 1.61, 29.6], [-17.76, 5.78, 30.45], [-15.87, 5.43, 29.61], [-0.3, 0.92, 29.82], [-12.59, 0.05, 49.44], [-9.7, 4.6, 49.35], [-11.66, 4.88, 48.72], [-14.67, 0.58, 48.71], [-12.67, 3.42, 47.63], [-11.94, 1.21, 47.55], [-15.0, 3.47, 47.48], [-9.6, 1.31, 47.36], [-11.94, 4.57, 45.79], [-14.9, 0.09, 45.7], [-12.78, 0.19, 45.65], [-9.56, 4.41, 45.62], [-9.58, 1.16, 43.95], [-12.78, 3.48, 43.88], [-14.89, 3.38, 43.87], [-11.95, 1.32, 43.85], [-9.6, 4.6, 42.2], [-15.01, 0.24, 42.13], [-11.93, 4.6, 42.05], [-12.68, 0.25, 41.98], [-15.02, 3.5, 40.33], [-11.82, 1.2, 40.31], [-9.7, 1.3, 40.3], [-12.65, 3.34, 40.23], [-12.65, 0.07, 38.57], [-9.7, 4.57, 38.5], [-11.81, 4.46, 38.5], [-15.02, 0.24, 38.48], [-12.68, 3.51, 36.83], [-11.94, 1.33, 36.75], [-15.01, 3.51, 36.68], [-9.61, 1.33, 36.6], [-11.95, 4.59, 34.95], [-14.89, 0.11, 34.93], [-12.78, 0.21, 34.93], [-9.57, 4.42, 34.86], [-9.6, 1.17, 33.23], [-12.76, 3.5, 33.11], [-14.85, 3.34, 33.11], [-12.07, 1.29, 33.02], [-9.64, 4.65, 31.51], [-14.89, 0.19, 31.25], [-11.95, 4.69, 31.27], [-12.61, 0.34, 31.03], [-14.8, 3.39, 29.69], [-11.76, 1.63, 29.52], [-9.61, 1.59, 29.7], [-12.57, 3.58, 29.4], [-6.44, 2.23, 49.44], [-3.55, 0.24, 49.35], [-5.5, 0.53, 48.72], [-8.52, 2.76, 48.71], [-6.52, 5.59, 47.63], [-5.78, 3.39, 47.55], [-8.84, 5.64, 47.48], [-3.45, 3.49, 47.36], [-5.78, 0.22, 45.79], [-8.75, 2.27, 45.7], [-6.63, 2.37, 45.65], [-3.4, 0.06, 45.62], [-3.42, 3.33, 43.95], [-6.63, 5.65, 43.88], [-8.74, 5.55, 43.87], [-5.79, 3.5, 43.85], [-3.45, 0.25, 42.2], [-8.86, 2.42, 42.13], [-5.78, 0.24, 42.05], [-6.53, 2.42, 41.98], [-8.87, 5.67, 40.33], [-5.66, 3.38, 40.31], [-3.55, 3.48, 40.3], [-6.5, 5.51, 40.23], [-6.5, 2.25, 38.57], [-3.55, 0.22, 38.5], [-5.66, 0.11, 38.5], [-8.87, 2.41, 38.48], [-6.53, 5.68, 36.83], [-5.78, 3.51, 36.75], [-8.86, 5.68, 36.68], [-3.45, 3.51, 36.6], [-5.79, 0.23, 34.95], [-8.74, 2.29, 34.93], [-6.63, 2.39, 34.93], [-3.42, 0.07, 34.86], [-3.42, 3.35, 33.18], [-6.62, 5.65, 33.14], [-8.74, 5.59, 33.16], [-5.77, 3.5, 33.12], [-3.52, 0.33, 31.37], [-8.74, 2.54, 31.57], [-5.95, 0.14, 31.19], [-6.49, 2.36, 31.29], [-8.7, 6.1, 30.08], [-5.9, 3.43, 29.57], [-3.81, 3.8, 29.43], [-6.67, 5.44, 29.35]], "relaxed_positions_A": [[-11.54, 3.73, 7.37], [-13.85, 5.04, 6.56], [-13.85, 6.46, 8.98], [-11.54, 1.58, 9.11], [-11.54, 3.26, 11.37], [-13.85, 4.9, 11.37], [-13.85, 6.53, 13.68], [-11.54, 1.63, 13.68], [-11.54, 3.26, 15.99], [-13.85, 4.9, 15.99], [-13.85, 0.0, 18.3], [-11.54, 1.63, 18.3], [-11.54, 3.26, 20.6], [-13.85, 4.9, 20.6], [-13.85, 0.0, 22.91], [-11.54, 1.63, 22.91], [-11.54, 3.14, 25.42], [-13.88, 4.73, 25.06], [-14.57, 6.43, 27.12], [-11.82, 0.83, 27.11], [-6.93, 3.73, 7.37], [-9.23, 5.04, 6.56], [-9.23, 6.46, 8.98], [-6.93, 1.58, 9.11], [-6.92, 3.26, 11.37], [-9.23, 4.9, 11.37], [-9.23, 6.53, 13.68], [-6.92, 1.63, 13.68], [-6.92, 3.26, 15.99], [-9.23, 4.9, 15.99], [-9.23, 0.0, 18.3], [-6.92, 1.63, 18.3], [-6.92, 3.26, 20.6], [-9.23, 4.9, 20.6], [-9.23, 0.0, 22.91], [-6.92, 1.63, 22.91], [-6.91, 3.39, 25.08], [-9.23, 4.91, 25.34], [-8.87, 0.35, 27.41], [-6.47, 1.95, 27.49], [-2.31, 3.73, 7.37], [-4.62, 5.04, 6.56], [-4.62, 6.46, 8.98], [-2.31, 1.58, 9.11], [-2.31, 3.26, 11.37], [-4.62, 4.9, 11.37], [-4.62, 6.53, 13.68], [-2.31, 1.63, 13.68], [-2.31, 3.26, 15.99], [-4.62, 4.9, 15.99], [-4.62, 0.0, 18.3], [-2.31, 1.63, 18.3], [-2.31, 3.26, 20.6], [-4.62, 4.9, 20.6], [-4.62, 0.0, 22.91], [-2.31, 1.63, 22.91], [-2.41, 3.39, 25.16], [-4.67, 5.0, 25.23], [-4.54, 6.1, 27.88], [-2.45, 1.32, 27.07], [-16.16, 3.73, 7.37], [-0.0, 5.04, 6.56], [-0.0, 6.46, 8.98], [-16.16, 1.58, 9.11], [-16.15, 3.26, 11.37], [0.0, 4.9, 11.37], [-18.46, 6.53, 13.68], [-16.15, 1.63, 13.68], [-16.15, 3.26, 15.99], [-18.46, 4.9, 15.99], [0.0, 0.0, 18.3], [-16.15, 1.63, 18.3], [-16.15, 3.26, 20.6], [0.0, 4.9, 20.6], [0.0, 0.0, 22.91], [-16.15, 1.63, 22.91], [-16.28, 3.3, 25.09], [-0.02, 4.97, 25.29], [-18.25, 0.57, 27.22], [-16.0, 2.16, 27.59], [-0.29, 4.4, 49.45], [-15.86, 2.42, 49.37], [-17.81, 2.7, 48.73], [-2.37, 4.93, 48.72], [-0.37, 1.24, 47.64], [-18.1, 5.56, 47.56], [-2.69, 1.29, 47.49], [-15.76, 5.66, 47.38], [-18.1, 2.39, 45.8], [-2.6, 4.44, 45.71], [-0.48, 4.54, 45.66], [-15.72, 2.23, 45.63], [-15.74, 5.51, 43.96], [-0.48, 1.3, 43.89], [-2.59, 1.2, 43.88], [-18.11, 5.67, 43.86], [-15.76, 2.42, 42.21], [-2.71, 4.59, 42.14], [-18.09, 2.42, 42.06], [-0.38, 4.59, 41.99], [-2.72, 1.32, 40.34], [-17.98, 5.55, 40.32], [-15.86, 5.65, 40.31], [-0.35, 1.16, 40.24], [-0.35, 4.42, 38.58], [-15.86, 2.39, 38.51], [-17.97, 2.28, 38.51], [-2.72, 4.58, 38.49], [-0.38, 1.33, 36.84], [-18.1, 5.68, 36.76], [-2.71, 1.33, 36.69], [-15.76, 5.68, 36.61], [-18.1, 2.41, 34.96], [-2.59, 4.46, 34.94], [-0.48, 4.56, 34.94], [-15.73, 2.24, 34.87], [-15.69, 5.48, 33.18], [-0.51, 1.19, 33.23], [-2.63, 1.19, 33.11], [-18.12, 5.53, 32.93], [-15.7, 2.34, 31.48], [-2.83, 4.65, 31.33], [-17.96, 2.3, 31.48], [-0.52, 4.28, 31.21], [-2.9, 1.57, 29.57], [-17.76, 5.79, 30.44], [-15.86, 5.44, 29.6], [-0.33, 0.93, 29.81], [-12.6, 0.05, 49.45], [-9.71, 4.59, 49.37], [-11.66, 4.88, 48.73], [-14.68, 0.58, 48.72], [-12.68, 3.41, 47.64], [-11.94, 1.21, 47.56], [-15.0, 3.46, 47.49], [-9.61, 1.31, 47.38], [-11.94, 4.56, 45.8], [-14.91, 0.09, 45.71], [-12.79, 0.19, 45.66], [-9.56, 4.41, 45.63], [-9.58, 1.15, 43.96], [-12.78, 3.47, 43.89], [-14.9, 3.37, 43.88], [-11.95, 1.32, 43.86], [-9.61, 4.59, 42.21], [-15.02, 0.24, 42.14], [-11.94, 4.59, 42.06], [-12.69, 0.24, 41.99], [-15.03, 3.49, 40.34], [-11.82, 1.2, 40.32], [-9.71, 1.3, 40.31], [-12.66, 3.33, 40.24], [-12.66, 0.07, 38.58], [-9.71, 4.56, 38.51], [-11.82, 4.46, 38.51], [-15.03, 0.23, 38.49], [-12.69, 3.5, 36.84], [-11.94, 1.33, 36.76], [-15.02, 3.5, 36.69], [-9.61, 1.33, 36.61], [-11.95, 4.58, 34.96], [-14.9, 0.11, 34.94], [-12.79, 0.21, 34.94], [-9.58, 4.42, 34.87], [-9.59, 1.17, 33.23], [-12.75, 3.5, 33.12], [-14.85, 3.34, 33.13], [-12.03, 1.3, 33.04], [-9.63, 4.65, 31.5], [-14.89, 0.2, 31.25], [-11.94, 4.68, 31.27], [-12.61, 0.34, 31.05], [-14.8, 3.4, 29.68], [-11.78, 1.63, 29.54], [-9.62, 1.59, 29.67], [-12.57, 3.58, 29.4], [-6.45, 2.23, 49.45], [-3.56, 0.24, 49.37], [-5.51, 0.53, 48.73], [-8.52, 2.76, 48.72], [-6.52, 5.59, 47.64], [-5.79, 3.38, 47.56], [-8.85, 5.64, 47.49], [-3.45, 3.48, 47.38], [-5.79, 0.21, 45.8], [-8.75, 2.26, 45.71], [-6.64, 2.36, 45.66], [-3.41, 0.06, 45.63], [-3.43, 3.33, 43.96], [-6.63, 5.65, 43.89], [-8.74, 5.55, 43.88], [-5.8, 3.49, 43.86], [-3.46, 0.24, 42.21], [-8.87, 2.41, 42.14], [-5.79, 0.24, 42.06], [-6.53, 2.42, 41.99], [-8.87, 5.67, 40.34], [-5.67, 3.37, 40.32], [-3.56, 3.47, 40.31], [-6.5, 5.51, 40.24], [-6.51, 2.24, 38.58], [-3.55, 0.21, 38.51], [-5.67, 0.11, 38.51], [-8.88, 2.41, 38.49], [-6.53, 5.68, 36.84], [-5.79, 3.5, 36.76], [-8.86, 5.68, 36.69], [-3.46, 3.51, 36.61], [-5.8, 0.23, 34.96], [-8.75, 2.28, 34.94], [-6.63, 2.38, 34.94], [-3.43, 0.07, 34.87], [-3.42, 3.35, 33.19], [-6.63, 5.65, 33.14], [-8.74, 5.57, 33.17], [-5.78, 3.51, 33.13], [-3.53, 0.33, 31.38], [-8.76, 2.53, 31.52], [-5.94, 0.15, 31.2], [-6.49, 2.36, 31.3], [-8.7, 6.11, 30.06], [-5.89, 3.43, 29.58], [-3.79, 3.79, 29.44], [-6.67, 5.44, 29.37]], "largest_force_eV_per_A": 0.023}, "notes_on_the_results": {"warnings": ["In the slab of Cu₂SiS₃, the elements' potentials have shifted from the bulk's by amounts that differ by 0.27 eV, and their mean places its edges."]}, "run_times": ["structure search with the learned potential PET-MAD and D3 (224 atoms): 385 s on 16 vCPUs (Intel Xeon).", "r²SCAN+rVV10 potentials and edges of a bulk crystal in our DFT code, 2 runs (2 to 12 atoms): 4 to 11 s each on 16 vCPUs (AMD EPYC).", "HSE06 band edges of a bulk crystal in our DFT code, 2 runs (2 to 12 atoms): 9 to 19 s each on 16 vCPUs (AMD EPYC).", "r²SCAN+rVV10 relaxation of a slab in our DFT code (224 atoms): 897 s on 60 vCPUs (Intel Xeon).", "r²SCAN+rVV10 single point of a slab in our DFT code (224 atoms): 470 s on 60 vCPUs (Intel Xeon).", "r²SCAN+rVV10 relaxation of a slab in our DFT code, 2 runs (80 to 144 atoms): 399 to 699 s each on 16 vCPUs (Intel Xeon).", "r²SCAN+rVV10 single point of a slab in our DFT code, 2 runs (80 to 144 atoms): 160 to 258 s each on 16 vCPUs (Intel Xeon)."]}